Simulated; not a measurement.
{"film": "amorphous In–Sn oxide (In:Sn = 9:1)", "defect": "an oxygen vacancy", "series": "Oxygen vacancies in amorphous In–Sn oxide (In:Sn = 9:1), from site to site", "method": "Plane-wave PAW DFT in our DFT code, at the one k-point (¼, ¼, ¼) and at the film's own fixed lattice. r²SCAN found the structures, with the middle of a smooth cutoff at 330 eV in the searches and then at 540 eV. HSE06, DD-PBE0 and HISS are single points at those structures, at 510 eV. DD-PBE0 has 1/ε∞ = 0.242 of exact exchange, by the film's calculated ε∞, and HISS is a double range-separated hybrid. An even number of electrons was relaxed without spin, and then tested for a lower magnetic state in r²SCAN, but in the hybrids only at saddles with a narrow gap. \"HSE06, relaxed\" is no single point, but has each structure converged again in HSE06. At each charge DFT relaxed starting structures about the site, and for a full shell that stayed there a learned potential proposed more. The lowest form at the site was taken, which needn't be the lowest in the cell. Where hops were searched, it then settled, step by step, into any lower minimum that it reaches with its electrons kept, either over less than 0.2 eV or, if that minimum is no hop away, by a way no higher than its lowest hop. Values are for the settled form unless they say otherwise. A vacancy lies at that O site of the perfect film which is left over when all O are matched to those by the least movement, so it can move while trapped electrons stay on some of the same metals. An ionised one often settles at another site, and its main level then includes that move. Annealing, which wasn't done, would let an ionised one find lower sites and the glass close up further about it, and so raise its levels. Where no other start held two electrons, some moved metals or an O by 1 to 3 Å to make room for them, and how fast such a form arises is unknown. A hop moves an O or H by over 1.5 Å to another site, or changes what an H is bonded to. It keeps any trapped electrons at every minimum and saddle on its way, and in r²SCAN has a barrier back of at least 0.15 eV. Its barrier is r²SCAN's highest saddle over the start, with no zero-point energy or correction for images. Where it has several, those within 0.1 eV of that one were tested too, and some lower ones, as where its prefactor is large. Its rate adds the waiting time over any of them that lengthens the wait by a quarter or more in some method. An untested one may still be the slowest. A rate is along that one way, and counts no time in any minimum but the start. A hop's end may fall further. A single hop may be undone, so these aren't the activation energies of diffusion. Climbing-image nudged elastic bands (NEBs) ran towards the likeliest neighbouring minima. A saddle was sought at each hump, and any that converged was relaxed down both sides, until saddles, or NEBs with no hump, joined the two ends, or a few rounds had run. The lowest hops found are given, with each sort of end in turn. Rates are from harmonic transition-state theory with quantum modes and no thermal expansion, times Skodje and Truhlar's tunnelling factor for a parabolic barrier. A prefactor is one saddle's rate divided by exp(−barrier/kT), so it includes the zero-point energy, which the barrier leaves out. Every method's rate has r²SCAN's prefactor, in which any other mode within 15 cm⁻¹ of zero counts as 15. The modes are the whole cell's, at the lower cutoff. Structures and charges are r²SCAN's. A metal counts as bonded to O and to H within 2.65 and 2.45 Å for In and 2.6 and 2.35 Å for Sn. A bond to O is broken or made if it passes that by 0.15 Å on both sides. Coordinates are in Å from the O, the vacant site, the H or the middle of two H.", "film's_making": "The film is modelled by 6 cubic and periodic cells of 153 atoms, with no surface and no hydrogen of their own. They're fully oxidised (In at +3, Sn at +4), so no cation dopes them, and they have no carriers. A learned potential cooled each from a melt, at 30 K/ps from 1,900 to 700 K, at no pressure. Its cations began mixed at random, and cells so small can't show whether they would separate. 6 more of this film's cells were dropped for beginning to crystallise. r²SCAN relaxed the cells to zero pressure, though a cube keeps a shear stress, mostly of 1 to 2 GPa, and aged them: it put a vacancy (neutral, and +2) or a proton at each O, or a hydride beside each metal atom, relaxed, undid that and relaxed again, and kept forms that were over 0.04 eV lower with no O–O or metal–metal bond. A wider search can still find lower ones. A sputtered or ALD film isn't made so, and its structure may differ.", "known_errors": "A random sample of defects was repeated, across some tens of amorphous oxides of In or Sn with various other cations. At the same structures, 55 r²SCAN barriers differed in VASP by 0.04 eV (root mean square; 5% of their mean). Against the RPA at the same structures, 227 barriers differed by 14% of their mean in r²SCAN, 8% in HSE06, 7% in DD-PBE0 and 18% in HISS (root mean squares). On average r²SCAN's were 7% lower, and HISS's 7% higher. The following tests are of the same methods in amorphous In–Ga–Zn oxides, and not in this film. At 34 sites r²SCAN's search was repeated with twice the effort and another seed. Of their 50 lowest barriers, 37 stayed within 0.05 eV. The rest moved by a median of 24%, and three several-fold, mostly as the defect began in another form. At the full cutoff and with opposite finite differences, 12 hops' r²SCAN prefactors moved by 0.08 of a decade (root mean square; 20%), but the harmonic approximation itself wasn't tested. Converged again in cells eight times as large, in r²SCAN at the lower cutoff, 61 barriers moved by 0.10 eV (root mean square; 12% of their mean), and most where the defect rearranges the film widely. Nine more had saddles whose filled level lay over r²SCAN's conduction edge or within 0.3 eV of it, and at least four of those ionised. Even with their electrons kept at the defect, the nine fell by 25% on average (17% in HSE06 at those structures), and two by over 75%. ", "lab_check": "Nothing that this method gives for defects in this film has been checked against measurements. Against six measured amorphous oxides with Sn or Mg, HSE06's gaps were on average 31% too narrow, and HISS's and DD-PBE0's 12 and 15% off (root mean squares). What follows is of the same method in oxides of In, Ga and Zn alone. We found no measured barrier or rate that is known to be this defect's, so these values are unchecked. Models of films' anneals and transistors' drift that were built on like calculations have missed their tests against measurements.", "cell": {"atoms": "In54 Sn6 O93", "side_Å": 12.64, "film's_density_g/cm³": 6.94}, "site": "cell 6, site 138 (In3Sn), an O that was chosen at random, apart from its cell's others", "charges": [{"charge": "+2", "start": {"vacant_O_site_in_the_perfect_film": {"its_metals_(and_how_many_O_each_has)": "Sn at 2.14 Å (6 O), In at 2.17 Å (5 O), In at 2.20 Å (6 O), In at 2.21 Å (6 O)", "Bader_charge_e": -1.29, "electron's_potential_energy_over_the_mean_at_O_eV": -0.48}}, "search": "13 relaxations at neighbouring places, 32 NEBs and 30 saddles", "hops": [{"hop": "the vacancy moves", "saddles_on_the_way": 2, "at_the_highest": "a rearrangement on the way", "film's_change": {"furthest_move": "O by 1.62 Å", "move_over_0.5_Å": "4 O and 1 In", "bonds_broken": "5 In–O", "bonds_made": "4 In–O"}, "saddle": {"its_unstable_mode_moves_most": "In", "moving_O's_metals": "In at 2.06 Å (6 O), In at 2.08 Å (6 O), In at 2.52 Å (6 O)", "atoms_within_3.5_Å_of_the_moving_O_xyz": "O 0.00 0.00 0.00; In 1.87 -0.40 0.77; In -0.80 -1.77 0.73; In -2.22 0.41 -1.11; O -1.42 -1.68 -1.42; In 0.31 -1.03 -2.43; O -2.52 -0.21 0.84; O 2.07 1.76 -0.28; O 1.74 -1.97 -1.08; O -0.97 0.84 -2.67; O 1.05 -1.98 2.10; In 0.95 2.16 -2.12; O 1.81 0.96 2.50; In 1.09 2.68 1.45; O 1.84 0.37 -2.80; O -1.12 2.85 1.45", "imaginary_wavenumber_cm⁻¹": 45}, "end": {"metals_about_the_emptied_site": "In3Sn"}, "end_over_the_start_eV": {"r²SCAN": -0.54, "HSE06": -0.56, "DD-PBE0": -0.56, "HISS": -0.65}, "barrier_eV": {"r²SCAN": 0.67, "HSE06": 0.62, "DD-PBE0": 0.63, "HISS": 0.59, "HSE06, relaxed": 0.58}, "barrier's_range_across_methods": {"eV": 0.09, "percent_of_their_mean": 14}, "zero-point_change_eV": 0.01, "other_saddles_that_slow_it": [{"over_r²SCAN's_highest_eV": {"r²SCAN": -0.01, "HSE06": -0.1, "DD-PBE0": -0.1, "HISS": -0.21}, "imaginary_wavenumber_cm⁻¹": 71, "zero-point_change_eV": 0.05, "prefactor_THz": {"100 °C": 3.3, "250 °C": 4.2, "400 °C": 4.7}}], "rates": {"100 °C": {"prefactor_THz": 46.0, "log10_of_the_rate_per_second": {"r²SCAN": 3.5, "HSE06": 5.1, "DD-PBE0": 5.0, "HISS": 5.7, "HSE06, relaxed": 5.6}, "range_in_decades": 2.2}, "250 °C": {"prefactor_THz": 52.0, "log10_of_the_rate_per_second": {"r²SCAN": 6.2, "HSE06": 7.4, "DD-PBE0": 7.3, "HISS": 8.0, "HSE06, relaxed": 7.7}, "range_in_decades": 1.8}, "400 °C": {"prefactor_THz": 55.0, "log10_of_the_rate_per_second": {"r²SCAN": 7.6, "HSE06": 8.6, "DD-PBE0": 8.5, "HISS": 9.2, "HSE06, relaxed": 8.9}, "range_in_decades": 1.6}}, "notes": ["At the end, relaxing in HSE06 led to another structure, with a move of 0.8 Å, so that has no value.", "Its rates count the other saddle given too, while the barrier and the prefactor beside them are those of r²SCAN's highest alone. A height over it is from single points at both saddles, as the search left them, with spin tested only at a narrow gap. Relaxed HSE06 takes HSE06's."]}, {"hop": "the vacancy moves", "saddles_on_the_way": 6, "at_the_highest": "a rearrangement on the way", "film's_change": {"furthest_move": "O by 3.02 Å", "move_over_0.5_Å": "13 O and 9 In", "bonds_broken": "17 In–O", "bonds_made": "15 In–O and 2 Sn–O"}, "saddle": {"its_unstable_mode_moves_most": "In", "moving_O's_metals": "In at 2.06 Å (5 O), In at 2.11 Å (4 O), In at 2.46 Å (6 O)", "atoms_within_3.5_Å_of_the_moving_O_xyz": "O 0.00 0.00 0.00; In -0.68 -1.61 -1.09; In 2.07 0.40 -0.06; In 0.27 -0.16 2.44; In -1.38 2.41 0.10; O -1.08 1.60 2.04; O 1.78 1.16 1.88; O -0.21 -0.40 -2.90; O -2.22 -2.23 0.35; O 2.98 -1.34 0.49; O 0.59 -2.95 1.37; O 0.40 3.41 0.33", "imaginary_wavenumber_cm⁻¹": 48}, "end": {"metals_about_the_emptied_site": "In2Sn"}, "end_over_the_start_eV": {"r²SCAN": -1.1, "HSE06": -1.24, "DD-PBE0": -1.23, "HISS": -1.35, "HSE06, relaxed": -1.24}, "barrier_eV": {"r²SCAN": 0.67, "HSE06": 0.53, "DD-PBE0": 0.54, "HISS": 0.41, "HSE06, relaxed": 0.52}, "barrier's_range_across_methods": {"eV": 0.27, "percent_of_their_mean": 50}, "zero-point_change_eV": 0.05, "other_saddles_that_slow_it": [{"over_r²SCAN's_highest_eV": {"r²SCAN": 0.0, "HSE06": 0.09, "DD-PBE0": 0.09, "HISS": 0.18}, "imaginary_wavenumber_cm⁻¹": 45, "zero-point_change_eV": 0.01, "prefactor_THz": {"100 °C": 46.0, "250 °C": 52.0, "400 °C": 55.0}}, {"over_r²SCAN's_highest_eV": {"r²SCAN": -0.02, "HSE06": -0.05, "DD-PBE0": -0.06, "HISS": -0.03}, "imaginary_wavenumber_cm⁻¹": 38, "zero-point_change_eV": 0.05, "prefactor_THz": {"100 °C": 1.4, "250 °C": 1.8, "400 °C": 2.0}}, {"over_r²SCAN's_highest_eV": {"r²SCAN": -0.03, "HSE06": -0.03, "DD-PBE0": -0.03, "HISS": 0.06}, "imaginary_wavenumber_cm⁻¹": 45, "zero-point_change_eV": 0.03, "prefactor_THz": {"100 °C": 8.4, "250 °C": 10.0, "400 °C": 11.0}}, {"over_r²SCAN's_highest_eV": {"r²SCAN": -0.06, "HSE06": -0.12, "DD-PBE0": -0.12, "HISS": -0.1}, "imaginary_wavenumber_cm⁻¹": 95, "zero-point_change_eV": 0.06, "prefactor_THz": {"100 °C": 0.32, "250 °C": 0.42, "400 °C": 0.47}}], "rates": {"100 °C": {"prefactor_THz": 0.8, "log10_of_the_rate_per_second": {"r²SCAN": 2.6, "HSE06": 4.6, "DD-PBE0": 4.5, "HISS": 5.5, "HSE06, relaxed": 4.7}, "range_in_decades": 3.0}, "250 °C": {"prefactor_THz": 1.0, "log10_of_the_rate_per_second": {"r²SCAN": 5.2, "HSE06": 6.8, "DD-PBE0": 6.6, "HISS": 7.6, "HSE06, relaxed": 6.8}, "range_in_decades": 2.4}, "400 °C": {"prefactor_THz": 1.1, "log10_of_the_rate_per_second": {"r²SCAN": 6.6, "HSE06": 7.9, "DD-PBE0": 7.8, "HISS": 8.6, "HSE06, relaxed": 8.0}, "range_in_decades": 1.9}}, "notes": ["Its rates count the other saddles given too, while the barrier and the prefactor beside them are those of r²SCAN's highest alone. A height over it is from single points at both saddles, as the search left them, with spin tested only at a narrow gap. Relaxed HSE06 takes HSE06's."]}, {"hop": "the vacancy moves", "saddles_on_the_way": 4, "film's_change": {"furthest_move": "O by 2.82 Å", "move_over_0.5_Å": "12 O and 9 In", "bonds_broken": "15 In–O", "bonds_made": "16 In–O and 1 Sn–O"}, "saddle": {"its_unstable_mode_moves_most": "O", "moving_O's_metals": "Sn at 1.91 Å (5 O), In at 2.04 Å (6 O)", "atoms_within_3.5_Å_of_the_moving_O_xyz": "O 0.00 0.00 0.00; Sn -1.70 -0.70 -0.51; In 1.65 1.15 -0.36; O -1.51 -1.05 1.91; O 1.76 0.76 1.90; O -1.51 -0.06 -2.43; O 2.79 -0.83 -0.28; In 0.06 0.18 2.94; O 0.48 2.51 -1.63; O 0.30 -3.10 0.12; In 1.79 -2.38 -1.25", "imaginary_wavenumber_cm⁻¹": 132}, "end": {"metals_about_the_emptied_site": "In3Sn"}, "end_over_the_start_eV": {"r²SCAN": 0.12, "HSE06": 0.05, "DD-PBE0": 0.06, "HISS": 0.0, "HSE06, relaxed": 0.06}, "barrier_eV": {"r²SCAN": 1.02, "HSE06": 0.8, "DD-PBE0": 0.82, "HISS": 0.68, "HSE06, relaxed": 0.79}, "barrier's_range_across_methods": {"eV": 0.34, "percent_of_their_mean": 41}, "zero-point_change_eV": 0.07, "rates": {"100 °C": {"prefactor_THz": 0.13, "log10_of_the_rate_per_second": {"r²SCAN": -2.6, "HSE06": 0.3, "DD-PBE0": 0.1, "HISS": 2.0, "HSE06, relaxed": 0.4}, "range_in_decades": 4.6}, "250 °C": {"prefactor_THz": 0.17, "log10_of_the_rate_per_second": {"r²SCAN": 1.4, "HSE06": 3.5, "DD-PBE0": 3.4, "HISS": 4.7, "HSE06, relaxed": 3.6}, "range_in_decades": 3.3}, "400 °C": {"prefactor_THz": 0.19, "log10_of_the_rate_per_second": {"r²SCAN": 3.7, "HSE06": 5.3, "DD-PBE0": 5.2, "HISS": 6.2, "HSE06, relaxed": 5.4}, "range_in_decades": 2.5}}}]}, {"charge": "0", "start": {"vacant_O_site_in_the_perfect_film": {"its_metals_(and_how_many_O_each_has)": "Sn at 2.14 Å (6 O), In at 2.17 Å (5 O), In at 2.20 Å (6 O), In at 2.21 Å (6 O)", "Bader_charge_e": -1.29, "electron's_potential_energy_over_the_mean_at_O_eV": -0.48}, "trapped_electrons": {"of_the_highest_filled_level": "In with 3 O has 20% (and gains 0.80 e), In with 4 O has 10% (and gains 0.30 e)", "closest_of_those_metals": "In–In at 2.98 Å, against 3.88 in the perfect film"}}, "search": "14 relaxations at neighbouring places, 10 NEBs and 14 saddles", "ionising": "It can give electrons to the conduction band. In r²SCAN the lowest such way found has its top 0.10 eV over the start. That is only an upper bound, and has no rate, since the band lies well over its true edge at this k-point.", "hops": "None with a converged saddle and its electrons trapped all the way was found within about 3.5 eV, which doesn't show that there is none.", "notes": ["The search went on past any minimum in which its electrons stayed on the same two metals, or in the same lone pair of a Sn, Sb or Ge, and counted that as its own site."]}], "note_on_the_runs": "A run of rough relaxations has up to four, with the time of all and the steps of the longest.", "run_times": ["rough r²SCAN relaxations of a search, in our DFT code, 8 runs (152 atoms): 156 to 889 s each on 4 vCPUs (AMD EPYC, Intel Xeon).", "rough r²SCAN bands, with their saddles and descents, in our DFT code, 42 runs (152 atoms): 189 to 4,859 s each on 4 vCPUs (AMD EPYC, Intel Xeon).", "r²SCAN saddle search and single point, in our DFT code, 4 runs (152 atoms): 173 to 598 s each on 8 vCPUs (AMD EPYC, Intel Xeon).", "single points in HSE06, DD-PBE0, HISS, with the search for lower states, in our DFT code, 6 runs (152 atoms): 38 to 58 s each on one H100.", "HSE06 saddle search and single point, in our DFT code, 3 runs (152 atoms): 29 to 41 s each on one H100.", "r²SCAN relaxation and single point, in our DFT code, 3 runs (152 atoms): 141 to 444 s each on 8 vCPUs (AMD EPYC, Intel Xeon).", "HSE06 relaxation and single point, in our DFT code, 3 runs (152 atoms): 21 to 24 s each on one H100.", "the whole cell's rough r²SCAN force constants, by finite differences, in our DFT code, 9 runs (152 atoms): 142 to 190 s each on one H100.", "single points in r²SCAN, HSE06, DD-PBE0, HISS, with the search for lower states, in our DFT code, 8 runs (152 atoms): 39 to 78 s each on one H100."]}